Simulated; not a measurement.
{"property": "wetting of a surface by a metal: the energies of its first pseudomorphic layers", "metal": "Zn", "substrate": "Ir(110)", "series": ["Whole layers on Ir(110), by the metal", "Whole layers of Zn, by the substrate"], "slab": "The slab was cut from the bulk crystal, and its lowest 3 atoms are held. Its cell has 11 atoms.", "method": "Plane-wave PAW DFT, with a dipole correction, a 18×13 k-mesh shifted off Γ and 0.15 eV of Gaussian smearing, from which the energies are extrapolated to none. r²SCAN+rVV10 (cutoff 570 eV) chose the structures. PBEsol (420 eV), rev-vdW-DF2 (420 eV) and RPBE (420 eV) relaxed those again wherever they give a value, with no wider search. Each of these has its own lattice constant. In the DFT code each final energy had a search for lower electronic states with collinear spins, which doesn't try every magnetic order. There is no spin–orbit, zero-point or thermal term, and no vibrations were calculated. The free atom is in each method's lowest state, which needn't be the real atom's.", "search": "Each layer has one atom in the face's smallest cell. It was relaxed from each deep hollow of the best stack so far. The stacks of two and three were also built whole on the clean slab, with each layer in either of its two deepest places, and relaxed. Each method then relaxed the best again from a shifted start with no symmetry, while the other places may be saddles. The buried layer began as the first, with its atom and the substrate's top one swapped. The face's smallest cell allows nothing with a longer period, such as a slightly denser or looser layer, a dislocation, a ripple, or an alloy or antiferromagnetic order within a layer, any of which could lie lower. The clean face is unreconstructed too, which favours wetting where the real one reconstructs.", "definitions": "A layer's energy is the best stack's with it less the best without it, for each atom, over the unstrained bulk metal. If the first is negative, a whole layer is lower than large islands on this bare surface, so the metal wets it in equilibrium. If it's positive, this pseudomorphic layer alone doesn't wet.", "known_errors": "This method missed our own mark against measurements. In r²SCAN+rVV10 the first layer's sign gave the observed growth in 29 of 35 pairs, and wrongly said 'wets' in 1 and 'does not wet' in 5, while guessing that metals alone are wetted gets 29. Most of the latter misses are cobalt's. Real growth needn't be in equilibrium, and no nitride or carbide was among those pairs. On twelve of their own faces, metals' layers, which should be zero, were within 0.04 eV of it (about 1% of their cohesive energies). The smallest cell can hold a layer that isn't stable. ", "layers'_energies_over_the_bulk_metal_eV": {"layer 1": {"r²SCAN+rVV10": -1.57, "PBEsol": -1.5, "rev-vdW-DF2": -1.46, "RPBE": -1.34}, "layer 2": {"r²SCAN+rVV10": 0.08, "PBEsol": 0.09, "rev-vdW-DF2": 0.04, "RPBE": 0.08}, "layer 3": {"r²SCAN+rVV10": -0.16, "PBEsol": -0.14, "rev-vdW-DF2": -0.13, "RPBE": -0.11}}, "agreement_on_the_sign": {"layer 1": "all 4 methods agree", "layer 2": "too close to tell, as a value is within 0.04 eV of zero", "layer 3": "all 4 methods agree"}, "first_layer's_change_of_the_surface_energy_J_per_m2": {"r²SCAN+rVV10": -2.41, "PBEsol": -2.31, "rev-vdW-DF2": -2.22, "RPBE": -2.01}, "first_layer's_binding_against_free_atoms_eV": {"r²SCAN+rVV10": 3.25, "PBEsol": 3.08, "rev-vdW-DF2": 2.56, "RPBE": 2.08}, "first_layer_buried_under_the_substrate's_top_layer_over_lying_on_it_eV": {"r²SCAN+rVV10": 1.19, "PBEsol": 1.25, "rev-vdW-DF2": 1.17, "RPBE": 1.08}, "free_atom's_unpaired_electrons": {"r²SCAN+rVV10": 0.0, "PBEsol": 0.0, "rev-vdW-DF2": 0.0, "RPBE": 0.0}, "bulk_metal_cohesive_energy_eV": {"r²SCAN+rVV10": 1.69, "PBEsol": 1.58, "rev-vdW-DF2": 1.1, "RPBE": 0.74}, "in_r²SCAN+rVV10": {"surface_cell_ang": [[2.711, 0.0], [0.0, 3.834]], "bulk_metal": "hcp, with a = 2.595 Å and c = 4.881 Å", "principal_strains_of_the_layers_percent": {"against fcc (110) at the same volume per atom": [-0.3, -0.3]}, "clean_slab": {"work_function_eV": 4.93}, "with 1 layer": {"neighbours_beneath_from_the_first_layer_up": ["1 Ir at 2.60 Å and 4 Ir at 2.65 Å, and straight above Ir at a depth of 2.60 Å"], "bader_charges_from_the_first_layer_up_e": [0.39], "Hirshfeld_moments_from_the_first_layer_up_muB": [0.0], "work_function_eV": 4.26, "atoms_ang": ["Ir 0.000 0.000 2.000", "Ir 1.356 1.917 3.356", "Ir 0.000 0.000 4.711", "Ir 1.356 1.917 6.076", "Ir 0.000 0.000 7.393", "Ir 1.356 1.917 8.775", "Ir 0.000 0.000 10.118", "Ir 1.356 1.917 11.454", "Ir 0.000 0.000 12.837", "Ir 1.356 1.917 14.172", "Ir 0.000 0.000 15.546", "Zn 1.356 1.917 16.769"]}, "with 2 layers": {"neighbours_beneath_from_the_first_layer_up": ["1 Ir at 2.68 Å and 4 Ir at 2.70 Å, and straight above Ir at a depth of 2.68 Å", "1 Ir at 2.64 Å and 4 Zn at 2.69 Å, and straight above Ir at a depth of 2.64 Å"], "bader_charges_from_the_first_layer_up_e": [0.34, 0.08], "Hirshfeld_moments_from_the_first_layer_up_muB": [0.0, 0.0], "work_function_eV": 4.79, "atoms_ang": ["Ir 0.000 0.000 2.000", "Ir 1.356 1.917 3.356", "Ir 0.000 0.000 4.711", "Ir 1.354 1.917 6.073", "Ir -0.002 0.000 7.398", "Ir 1.352 1.917 8.769", "Ir -0.004 0.000 10.118", "Ir 1.351 1.917 11.464", "Ir -0.005 0.000 12.827", "Ir 1.350 1.917 14.180", "Ir -0.006 0.000 15.534", "Zn 1.350 1.917 16.863", "Zn 2.705 3.834 18.177"]}, "with 3 layers": {"neighbours_beneath_from_the_first_layer_up": ["1 Ir at 2.59 Å and 4 Ir at 2.64 Å, and straight above Ir at a depth of 2.59 Å", "1 Ir at 2.72 Å and 4 Zn at 2.79 Å, and straight above Ir at a depth of 2.72 Å", "2 Zn at 2.62 Å, 2 Zn at 2.63 Å and 1 Zn at 2.68 Å, and straight above Zn at a depth of 2.68 Å"], "bader_charges_from_the_first_layer_up_e": [0.39, 0.08, -0.01], "Hirshfeld_moments_from_the_first_layer_up_muB": [0.0, 0.0, 0.0], "work_function_eV": 4.03, "atoms_ang": ["Ir 0.000 0.000 2.000", "Ir 1.356 1.917 3.356", "Ir 0.000 0.000 4.711", "Ir 1.353 1.917 6.077", "Ir -0.004 0.000 7.391", "Ir 1.350 1.917 8.773", "Ir -0.007 0.000 10.117", "Ir 1.347 1.917 11.454", "Ir -0.010 0.000 12.845", "Ir 1.345 1.917 14.174", "Ir -0.011 0.000 15.555", "Zn 1.345 1.917 16.769", "Zn 2.697 3.834 18.272", "Zn 4.052 5.751 19.446"]}, "with the buried layer": {"top_atoms_ang": ["Ir 0.000 0.000 12.856", "Ir 1.356 1.917 14.177", "Zn 0.000 0.000 15.655", "Ir 1.356 1.917 16.691"]}}, "run_times": ["r²SCAN+rVV10 relaxation of a bulk metal in the DFT code, 2 runs (1 to 2 atoms): 12 to 16 s each on 8 vCPUs (AMD EPYC).", "r²SCAN+rVV10 relaxation of a clean slab (11 atoms): 221 s on 16 vCPUs (AMD EPYC).", "r²SCAN+rVV10 relaxation of whole layers, with the search for lower states, in the DFT code, 17 runs (12 to 14 atoms): 321 to 1,607 s each on 8 vCPUs (AMD EPYC, Intel Xeon).", "r²SCAN+rVV10 relaxation of whole layers from a shifted start, with no symmetry, in the DFT code, 6 runs (12 to 14 atoms): 133 to 353 s each on 8 vCPUs (AMD EPYC, AMD EPYC 9755, Intel Xeon).", "PBEsol relaxation of a bulk metal in the DFT code, 2 runs (1 to 2 atoms): 8 s each on 8 vCPUs (AMD EPYC).", "PBEsol relaxation of a clean slab (11 atoms): 13 s on 16 vCPUs (AMD EPYC).", "PBEsol relaxation of whole layers, with the search for lower states, in the DFT code, 4 runs (12 to 14 atoms): 103 to 119 s each on 8 vCPUs (AMD EPYC).", "PBEsol relaxation of whole layers from a shifted start, with no symmetry, in the DFT code, 4 runs (12 to 14 atoms): 60 to 94 s each on 8 vCPUs (AMD EPYC).", "rev-vdW-DF2 relaxation of a bulk metal in the DFT code, 2 runs (1 to 2 atoms): 7 to 12 s each on 8 vCPUs (AMD EPYC).", "rev-vdW-DF2 relaxation of a clean slab (11 atoms): 15 s on 16 vCPUs (AMD EPYC).", "rev-vdW-DF2 relaxation of whole layers, with the search for lower states, in the DFT code, 4 runs (12 to 14 atoms): 97 to 141 s each on 8 vCPUs (AMD EPYC).", "rev-vdW-DF2 relaxation of whole layers from a shifted start, with no symmetry, in the DFT code, 4 runs (12 to 14 atoms): 52 to 70 s each on 8 vCPUs (AMD EPYC).", "RPBE relaxation of a bulk metal in the DFT code, 2 runs (1 to 2 atoms): 8 to 9 s each on 8 vCPUs (AMD EPYC).", "RPBE relaxation of a clean slab (11 atoms): 15 s on 16 vCPUs (AMD EPYC).", "RPBE relaxation of whole layers, with the search for lower states, in the DFT code, 4 runs (12 to 14 atoms): 106 to 142 s each on 8 vCPUs (AMD EPYC).", "RPBE relaxation of whole layers from a shifted start, with no symmetry, in the DFT code, 4 runs (12 to 14 atoms): 55 to 79 s each on 8 vCPUs (AMD EPYC).", "r²SCAN+rVV10 single point of a clean slab, with the search for lower states, in the DFT code (11 atoms): 200 s on 16 vCPUs (AMD EPYC).", "r²SCAN+rVV10 states of a free atom in the DFT code (1 atoms): 24 s on 8 vCPUs (AMD EPYC).", "PBEsol single point of a clean slab, with the search for lower states, in the DFT code (11 atoms): 48 s on 16 vCPUs (AMD EPYC).", "PBEsol states of a free atom in the DFT code (1 atoms): 11 s on 8 vCPUs (AMD EPYC).", "rev-vdW-DF2 single point of a clean slab, with the search for lower states, in the DFT code (11 atoms): 61 s on 16 vCPUs (AMD EPYC).", "rev-vdW-DF2 states of a free atom in the DFT code (1 atoms): 14 s on 8 vCPUs (AMD EPYC).", "RPBE single point of a clean slab, with the search for lower states, in the DFT code (11 atoms): 53 s on 16 vCPUs (AMD EPYC).", "RPBE states of a free atom in the DFT code (1 atoms): 7 s on 8 vCPUs (AMD EPYC)."]}